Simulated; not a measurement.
{"formula": "Na4CaSi2Se6", "space_group": "C2", "property": "band gap", "method": {"name": "HSE06, without phonons or spin–orbit coupling, but for the values that name the coupling", "program": "dft", "known_error": "In our tests on 150 semiconductors to which it gave 1 to 4 eV, HSE06 missed the measured gap by 0.3 eV on average, and was up to about 1 eV too narrow in ionic ones."}, "notes": ["HSE06's band edges were sought on its k-mesh, at points where the ground state's bands lie at or near their edges, and where its own levels pointed to a narrower gap. So a place that symmetry doesn't fix is usually taken from those bands, and is only rough.", "Coordinates of k are in the reciprocal axes of the conventional cell."], "values": {"band_gap_eV": 3.7, "gap_type": "indirect, but nearly direct", "valence_top_at": "near k = (0.28, 0, 0.34)", "conduction_bottom_at": "near k = (0.31, 0, 0.09)", "least_direct_gap_eV": 3.72, "least_direct_gap_at": "near k = (0.35, 0, 0.1)", "band_gap_with_spin_orbit_eV": 3.67}, "structure": {"cell": {"a": 7.834, "b": 12.188, "c": 7.062, "beta": 107.09}, "sites": [["Na", "2a", 0, 0, 0], ["Na", "2a", 0, 0.3082, 0], ["Na", "2a", 0, 0.6439, 0], ["Na", "2b", 0, 0.4691, 0.5], ["Ca", "2b", 0, 0.8257, 0.5], ["Si", "4c", 0.1557, 0.1505, 0.5564], ["Se", "4c", 0.2398, 0.9943, 0.742], ["Se", "4c", 0.2462, 0.6528, 0.7174], ["Se", "4c", 0.2464, 0.8024, 0.2525]], "relaxed_in": "r²SCAN", "starting_structure": "a guess, made by putting other elements into another crystal's structure, and relaxing or resizing it with learned potentials"}, "ground_state": {"method": "r²SCAN", "program": "dft", "energy_above_hull_meV_per_atom": 0, "band_gap_eV": 3.24, "magnetic_order": "none"}, "notes_on_the_results": {"notes": ["At their nearest, the two edges' k-points lie 0.23 Å⁻¹ apart.", "The gap with spin–orbit coupling is HSE06's, less the 0.03 eV that the coupling takes from the gap in r²SCAN on this structure."]}, "run_times": {"this_property": ["HSE06 single point with band energies (13 atoms, 3×3×3 k-mesh, bands at 10 k-points): 21 s on 16 vCPUs (AMD EPYC).", "r²SCAN+SOC single point with band energies (13 atoms, 30 k-points, with a search for the band edges over many further k-points): 40 s on 16 vCPUs (AMD EPYC).", "Together these used 16 vCPU-minutes.", "Of these, the runs added for a study of the band edges with spin–orbit coupling (methods run: r²SCAN+SOC) used 11 vCPU-minutes.", "A calculation may also rest on runs that weren't added for it."]}}